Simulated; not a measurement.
{"formula": "CmTeF", "space_group": "P4/nmm", "property": "magnetic ground state among collinear orders", "method": {"name": "r²SCAN", "program": "dft", "known_error": "On compounds of Ce, Yb and the actinides in our tests, it told rightly whether a magnet has a net moment or is an antiferromagnet in 29 of 41, and gave moments to 30 of 43 that have no magnetic order."}, "notes": ["The moments are spins alone, and a site's is that within a sphere whose radius is about 0.4 of its atom's shortest bond.", "The values with spin–orbit coupling rest on a further run, with no atom moved and the spins started along c. All the others leave it out.", "Nearly all the compounds of Cm from which the hull is built are copies of like elements' compounds, so a missing competing phase is likelier than usual.", "With spin–orbit coupling a gap in r²SCAN is usually too narrow, so it needn't be nearer the real one than the gap without."], "caution": "Some of these results are doubtful; see the notes after them.", "values": {"magnetic_order": "antiferromagnetic", "kind_of_order_is_decided_in_this_method": true, "net_moment_μB_per_formula_unit": 0.0, "site_moments_μB": {"Cm": [6.61, -6.61]}, "with_spin_orbit": {"sizes_of_spin_moments_μB": {"Cm": 6.44}}, "without_it_on_the_same_k_points": {"sizes_of_spin_moments_μB": {"Cm": 6.61}}, "list_of_orders": [{"order": "the ground state's order (spins opposed in half of the Cm–Cm pairs at 4.17 Å, half at 4.22 Å, half at 5.44 Å and all at 5.90 Å)", "energy_meV_per_magnetic_atom": -1.1}, {"order": "spins opposed in all of the Cm–Cm pairs at 4.17 Å, half at 4.22 Å, half at 5.44 Å and none at 5.90 Å", "energy_meV_per_magnetic_atom": -0.1}, {"order": "parallel spins", "energy_meV_per_magnetic_atom": 0}, {"order": "spins opposed in none of the Cm–Cm pairs at 4.17 Å, all at 4.22 Å, none at 5.44 Å and none at 5.90 Å", "energy_meV_per_magnetic_atom": 0.1}]}, "structure": {"origin_choice": 2, "cell": {"a": 4.175, "c": 7.591}, "sites": [["Cm", "2c", 0.25, 0.25, 0.1989], ["Te", "2c", 0.25, 0.25, 0.6461], ["F", "2a", 0.75, 0.25, 0]], "relaxed_in": "r²SCAN", "starting_structure": "a guess, made by putting other elements into another crystal's structure, with its cell estimated from like compounds, by learned potentials and a fit to DFT's volumes"}, "ground_state": {"method": "r²SCAN", "program": "dft", "energy_above_hull_meV_per_atom": 48}, "notes_on_the_results": {"notes": ["By their coarse meshes of k-points, the list's energies can be several meV off.", "Spins are opposed in half of the Cm–Cm pairs at 4.17 Å and in half at 4.22 Å. The spins form (100) layers 2.1 Å apart, two up and two down.", "This is the lowest state found from six collinear starts. The list's distances and energies, per Cm, are from rougher runs with fewer k-points, on the structure relaxed from parallel spins. With the full k-points, and relaxed only where that promised a gain, this state lies 0.9 meV per Cm below parallel spins. Relaxing this order promised next to no gain, so its structure is the one to which the parallel start relaxed. The list leaves out further states, from +2.7 up.", "At its size, the gap in r²SCAN is typically 20 to 40% too narrow, by our tests, and can be under half the real one."]}}